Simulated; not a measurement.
{"property": "nucleation of a metal on a surface: a small cluster, flat against heaped", "metal": "Ag", "atoms": 6, "substrate": "Si(111), with one H on each top Si atom", "series": ["Ag clusters on Si(111), with one H on each top Si atom, by the number of atoms", "Clusters of 6 atoms on Si(111), with one H on each top Si atom, by the metal", "Clusters of 6 Ag atoms, by the substrate"], "slab": "The slab was cut from the bulk crystal, with 3 bilayers and an H-capped back. The lowest bilayer and its H are held. Its cell has 72 atoms.", "method": "Plane-wave PAW DFT, with a dipole correction, a 2×2 k-mesh and 0.03 eV of Gaussian smearing, from which the energies are extrapolated to none. r²SCAN+rVV10 (cutoff 510 eV) chose the structures. PBEsol (510 eV) and rev-vdW-DF2 (510 eV) relaxed those again wherever they give a value, with no wider search. All are on r²SCAN+rVV10's lattice. HSE06+D3(BJ) (510 eV) gives single points on r²SCAN+rVV10's structures. In the DFT code each final energy had a search for lower electronic states with collinear spins, which doesn't try every magnetic order. There is no spin–orbit, zero-point or thermal term, and no vibrations were calculated. The free atom is in each method's lowest state, which needn't be the real atom's.", "search": "The learned potentials PET-MAD-S v1.6.0 and PET-OMat-S v1.0.0 (with D3) and a third one relaxed 490 random, grown and altered starts, and any that split or came within 4.3 Å of its periodic image was dropped. r²SCAN+rVV10 at 450 eV on a 1×1 k-mesh shifted off Γ began to relax 23 of their low structures, and went on with 9, of which 5 had the full settings. A potential also chose some of the relaxations' steps, but every structure here ends on DFT's own forces (at most 0.06 eV/Å, or 0.08 in the other relaxed methods).", "definitions": "A cluster is heaped if an atom sits on top of others, or stands over 1.2 Å above one and clearly further from the slab, so an upright one counts. Any other is called flat, and can be tilted, puckered or even three-dimensional. Either may be a saddle. One under which a bond of the slab has parted counts apart, as reacted. Reactions, alloying and defects weren't searched for. But for their difference, the energies are of the lower of flat and heaped, and a positive binding is a gain.", "known_errors": "This method missed our own marks against measurements. In r²SCAN+rVV10, dimers' binding on metals had a median error of 47% (0.09 eV; always guessing the measured median gives 34%), too strong in 6 of 14, with the right sign in 10 of 11 changes over 0.1 eV. Lone atoms' binding, nearly all on metals, had a median error of 26% (0.53 eV; always guessing the measured median gives 15%), too strong in 21 of 26, with the right sign in 48 of 62 changes over 0.1 eV. Whether the flat cluster of six is the lower gave the observed wetting in 50 of 59 pairs, and wrongly said 'wets' in 9 and 'does not wet' in 0, while guessing that metals alone are wetted gets 50. No nitride, silica or passivated face was among these. A search of twice the effort from another seed, on 25 random pairs of this sort, ended over 0.1 eV lower for 8 of 129 structures and as much higher for 1 (by at most 1.2 eV, or 11% of that one's binding against free atoms). It found 6 forms that the first hadn't, and missed 3. With a denser mesh (and a metal one layer thicker) or a wider sheet, the binding per atom of 12 clusters of four against free atoms moved by at most 0.09 eV (2%). Heaped less flat moved by at most 0.11 eV (10% of its mean size), but for one case whose new search missed the lowest heap, by 2.0 eV.", "doubts": ["Some of these results are doubtful; see the notes after them."], "energies_eV": {"heaped less flat, for the whole cluster (positive if flat is lower)": {"r²SCAN+rVV10": -0.09, "PBEsol": 0.01, "rev-vdW-DF2": 0.0, "HSE06+D3(BJ)": -0.09}, "binding per atom, against lone adatoms": {"r²SCAN+rVV10": 1.21, "PBEsol": 0.96, "rev-vdW-DF2": 1.16, "HSE06+D3(BJ)": 1.14}, "binding of the last atom, against a lone adatom": {"r²SCAN+rVV10": 2.0, "PBEsol": 1.6, "rev-vdW-DF2": 1.88}, "energy per atom over the bulk metal": {"r²SCAN+rVV10": 1.33, "PBEsol": 1.2, "rev-vdW-DF2": 1.14}, "binding per atom, against free atoms": {"r²SCAN+rVV10": 1.84, "PBEsol": 1.89, "rev-vdW-DF2": 1.63, "HSE06+D3(BJ)": 1.68}, "binding against two clusters, of 4 and 2 atoms": {"r²SCAN+rVV10": 2.11, "PBEsol": 1.86, "rev-vdW-DF2": 1.71, "HSE06+D3(BJ)": 1.92}, "binding against two clusters, of 3 and 3 atoms": {"r²SCAN+rVV10": 2.34, "PBEsol": 1.86, "rev-vdW-DF2": 2.26}}, "agreement_on_the_sign": {"heaped less flat, for the whole cluster (positive if flat is lower)": "too close to tell, as a value is within 0.05 eV of zero", "binding per atom, against lone adatoms": "all 4 methods agree"}, "reacted_over_the_lowest_intact_in_r²SCAN+rVV10_eV": -0.62, "structures_in_r²SCAN+rVV10": {"surface_cell_ang": [[11.53, 0.0], [-5.77, 9.99]], "flat": {"shape": "three-dimensional", "raised_atoms": 0, "distances_between_neighbours_ang": [2.69, 2.69, 2.69, 2.69, 2.69, 2.69, 2.71, 2.71, 2.72], "each_atom's_nearest_in_the_slab_ang": ["H 2.09", "H 2.10", "H 2.10", "H 1.98", "H 1.98", "H 1.98"], "heights_over_the_clean_slab's_highest_atom_but_H_ang": [3.4, 3.43, 3.43, 2.68, 2.67, 2.67], "largest_move_of_a_slab_atom_but_H_ang": 0.05, "bader_charge_e": 0.1, "atoms'_Hirshfeld_moments_muB": [0.0, 0.0, 0.0, 0.0, 0.0, 0.0], "moment_of_the_cell_muB": 0.0, "highest_filled_and_lowest_empty_level_on_the_mesh_from_the_vacuum_eV": [-5.01, -4.24], "binding_within_the_cluster_lifted_off_and_frozen_eV": 9.27, "binding_of_that_frozen_cluster_to_the_slab_eV": 1.66, "distance_to_its_periodic_image_ang": 6.4, "atoms_from_its_middle_ang": ["Ag 1.35 0.78 0.36", "Ag 0.00 -1.57 0.38", "Ag -1.36 0.78 0.38", "Ag 0.00 2.99 -0.36", "Ag -2.58 -1.49 -0.38", "Ag 2.58 -1.49 -0.38"], "nearest_slab_atoms_ang": ["H -3.97 -2.30 -1.53", "H 0.01 4.59 -1.52", "H 3.98 -2.30 -1.52", "H 2.09 1.20 -1.55", "H -2.06 1.19 -1.55", "H 0.01 -2.39 -1.55", "Si -3.86 -2.23 -3.06", "Si 3.87 -2.23 -3.06", "Si 0.01 4.46 -3.06"]}, "heaped": {"shape": "three-dimensional", "raised_atoms": 1, "distances_between_neighbours_ang": [2.67, 2.67, 2.68, 2.7, 2.7, 2.76, 2.77, 2.77, 2.78, 2.78], "each_atom's_nearest_in_the_slab_ang": ["H 1.92", "H 2.64", "H 1.92", "H 2.10", "H 2.57, H 2.76, H 2.77", "H 2.10"], "heights_over_the_clean_slab's_highest_atom_but_H_ang": [2.66, 4.07, 2.65, 2.81, 3.03, 2.81], "largest_move_of_a_slab_atom_but_H_ang": 0.06, "bader_charge_e": 0.13, "atoms'_Hirshfeld_moments_muB": [0.0, 0.0, 0.0, 0.0, 0.0, 0.0], "moment_of_the_cell_muB": 0.0, "highest_filled_and_lowest_empty_level_on_the_mesh_from_the_vacuum_eV": [-4.81, -4.14], "binding_within_the_cluster_lifted_off_and_frozen_eV": 9.29, "binding_of_that_frozen_cluster_to_the_slab_eV": 1.73, "distance_to_its_periodic_image_ang": 7.1, "atoms_from_its_middle_ang": ["Ag -2.33 0.25 -0.35", "Ag -0.07 -0.04 1.06", "Ag -0.94 -2.14 -0.35", "Ag 1.76 -1.57 -0.20", "Ag 2.06 1.19 0.03", "Ag -0.48 2.31 -0.19"], "nearest_slab_atoms_ang": ["H -1.75 -3.44 -1.51", "H -3.85 0.21 -1.51", "H -1.64 3.51 -1.47", "H 2.22 -3.18 -1.47", "H 0.29 0.18 -1.54", "H 2.24 3.48 -1.51", "H 4.13 0.20 -1.51", "Si -1.68 -3.22 -3.03", "Si -3.64 0.16 -3.03", "Si 2.19 -3.18 -3.00", "Si -1.66 3.49 -3.00"]}, "reacted": {"shape": "three-dimensional", "distances_between_neighbours_ang": [2.66, 2.68, 2.69, 2.69, 2.69, 2.7, 2.72, 2.82, 2.84, 3.08, 3.14], "each_atom's_nearest_in_the_slab_ang": ["H 1.83, Si 2.46", "H 1.84", "H 3.24", "H 1.95", "H 2.05", "H 1.83"], "heights_over_the_clean_slab's_highest_atom_but_H_ang": [2.55, 2.79, 4.63, 2.17, 2.72, 3.81], "slab_bonds_parted": {"H–Si": 1}, "largest_move_of_a_slab_atom_but_H_ang": 0.21, "bader_charge_e": 0.42, "atoms'_Hirshfeld_moments_muB": [0.0, 0.0, 0.0, 0.0, 0.0, 0.0], "moment_of_the_cell_muB": 0.0, "highest_filled_and_lowest_empty_level_on_the_mesh_from_the_vacuum_eV": [-4.64, -3.62], "distance_to_its_periodic_image_ang": 6.2, "atoms_from_its_middle_ang": ["Ag 1.92 0.07 -0.56", "Ag -1.18 -0.34 -0.32", "Ag 0.53 -1.24 1.51", "Ag 0.73 -2.35 -0.94", "Ag -2.21 2.14 -0.39", "Ag 0.21 1.71 0.70"], "nearest_slab_atoms_ang": ["H 2.02 1.49 0.59", "H -2.19 -1.00 -1.70", "H -0.01 -4.02 -1.63", "H -3.79 2.67 -1.59", "Si 1.99 -0.66 -2.91", "H 0.12 2.79 -1.64", "Si 0.06 -3.99 -3.18", "Si -1.90 -0.71 -3.19", "Si -3.77 2.66 -3.12", "Si 1.99 -2.82 -3.86"]}}, "states_in_HSE06+D3(BJ)": {"flat": {"moment_of_the_cell_muB": 0.0, "highest_filled_and_lowest_empty_level_on_the_mesh_from_the_vacuum_eV": [-5.05, -4.06]}, "heaped": {"moment_of_the_cell_muB": 0.0, "highest_filled_and_lowest_empty_level_on_the_mesh_from_the_vacuum_eV": [-4.86, -3.96]}, "clean slab": {"band_edges_from_the_vacuum_on_a_3x3_mesh_through_Gamma_eV": [-5.15, -3.44]}, "D3's_part_of_heaped_less_flat_which_can_jump_with_coordination_eV": -0.08}, "lone_adatom": {"binding_against_the_free_atom_eV": {"r²SCAN+rVV10": 0.63, "PBEsol": 0.93, "rev-vdW-DF2": 0.47, "HSE06+D3(BJ)": 0.54}, "in_r²SCAN+rVV10": {"each_atom's_nearest_in_the_slab_ang": ["H 2.46, H 2.46, H 2.46, Si 2.79, Si 2.79, Si 2.79"], "heights_over_the_clean_slab's_highest_atom_but_H_ang": [1.65], "largest_move_of_a_slab_atom_but_H_ang": 0.05, "bader_charge_e": 0.11, "atoms'_Hirshfeld_moments_muB": [-0.4], "moment_of_the_cell_muB": -1.0, "highest_filled_and_lowest_empty_level_on_the_mesh_from_the_vacuum_eV": [-3.9, -3.76]}}, "free_atom's_unpaired_electrons": {"r²SCAN+rVV10": 1.0, "PBEsol": 1.0, "rev-vdW-DF2": 1.0, "HSE06+D3(BJ)": 1.0}, "bulk_metal_cohesive_energy_eV": {"r²SCAN+rVV10": 3.17, "PBEsol": 3.09, "rev-vdW-DF2": 2.77}, "clean_slab_in_r²SCAN+rVV10": {"band_edges_from_the_vacuum_on_a_3x3_mesh_through_Gamma_eV": [-4.92, -3.63]}, "other_runs": "Those of the lone adatom, the clean slab and the other references are in this pair's record of two atoms, and each smaller cluster's in its own.", "notes_on_the_results": {"doubts": ["With 6 Ag a learned potential gave a lower structure that came too near its periodic image, such as an endless chain, so a larger cell may hold a lower and longer shape.", "With 4 and 6 Ag a reacted structure lies lower in r²SCAN+rVV10, so the intact ones that the energies use are only metastable."]}, "run_times": ["relaxations with a learned potential, and not DFT, 5 runs (78 atoms): 1 to 23 s each on one shared H100.", "search for a cluster's structures on the learned potential PET-MAD-S v1.6.0 (78 atoms): 353 s on 8 vCPUs (AMD EPYC).", "search for a cluster's structures on the learned potential PET-OMat-S v1.0.0 (78 atoms): 305 s on 8 vCPUs (AMD EPYC).", "r²SCAN+rVV10 points of a first look at a cluster, in the DFT code, 12 runs (78 atoms): 51 to 158 s each on 8 vCPUs (AMD EPYC, Intel Xeon).", "r²SCAN+rVV10 points of a first look at a cluster (first steps chosen on PET-OMat-S v1.0.0, corrected to them), in the DFT code, 6 runs (78 atoms): 51 to 199 s each on 8 vCPUs (AMD EPYC, Intel Xeon).", "r²SCAN+rVV10 points of a first look at a cluster (first steps chosen on PET-MAD-S v1.6.0, corrected to them), in the DFT code, 5 runs (78 atoms): 59 to 70 s each on 8 vCPUs (AMD EPYC).", "r²SCAN+rVV10 points that relax a cluster (first steps chosen on PET-OMat-S v1.0.0, corrected to them), in the DFT code, 3 runs (78 atoms): 34 to 48 s each on 8 vCPUs (AMD EPYC, Intel Xeon).", "r²SCAN+rVV10 points that relax a cluster, in the DFT code, 3 runs (78 atoms): 21 to 63 s each on 8 vCPUs (AMD EPYC, Intel Xeon).", "r²SCAN+rVV10 points that relax a cluster (first steps chosen on PET-MAD-S v1.6.0, corrected to them), in the DFT code, 2 runs (78 atoms): 27 to 62 s each on 8 vCPUs (AMD EPYC).", "r²SCAN+rVV10 points that relax a cluster, with the search for lower states (first steps chosen on PET-OMat-S v1.0.0, corrected to them), in the DFT code, 2 runs (78 atoms): 196 to 610 s each on 16 vCPUs (AMD EPYC, Intel Xeon).", "r²SCAN+rVV10 points that relax a cluster, with the search for lower states, in the DFT code, 2 runs (78 atoms): 199 to 374 s each on 16 vCPUs (Intel Xeon).", "r²SCAN+rVV10 points that relax a cluster, with the search for lower states (first steps chosen on PET-MAD-S v1.6.0, corrected to them), in the DFT code (78 atoms): 180 s on 16 vCPUs (AMD EPYC).", "PBEsol points that relax a cluster, with the search for lower states (first steps chosen on PET-OMat-S v1.0.0, corrected to them), in the DFT code, 2 runs (78 atoms): 110 to 211 s each on 16 vCPUs (AMD EPYC).", "rev-vdW-DF2 points that relax a cluster, with the search for lower states (first steps chosen on PET-OMat-S v1.0.0, corrected to them), in the DFT code, 2 runs (78 atoms): 154 to 192 s each on 16 vCPUs (AMD EPYC, Intel Xeon).", "HSE06+D3(BJ) single point of a cluster on its slab, with the search for lower states, in the DFT code, 2 runs (78 atoms): 763 to 1,530 s each on 32 vCPUs (AMD EPYC 9755, Intel Xeon).", "r²SCAN+rVV10 single points of a cluster lifted off its slab, with the search for lower states, in the DFT code, 2 runs (6 atoms): 63 to 77 s each on 8 vCPUs (AMD EPYC 9755)."]}